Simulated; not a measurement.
{"material": "P-3m1 Ag₂F(01-11) on F-43m ScPdSb(110)", "family": "metals on semiconductors and insulators", "design": {"substrate": "ScPdSb", "film": "Ag2F", "fit": 1}, "method": "One abrupt interface between two stoichiometric slabs in vacuum, at 0 K, with the film strained to the substrate. Indices are on the axes of each space group's standard setting. Each crystal was relaxed beforehand in r²SCAN+rVV10 in VASP. The learned potential PET-MAD ranked its faces and endings, and with D3 chose the arrangement, and but for magnetic metals and some other magnets set the film's thinning and inner displacements and each slab's far face, which DFT holds as they are. r²SCAN+rVV10 in our DFT code (PAW, 480 eV, dipole correction) relaxed up to 6 Å on each side of the interface, and the same atoms of each slab alone, for up to three pairs of endings. The values are those of the pair with the highest work of separation less the cost of its two cuts, which is the potential's less what the bare slabs gain in DFT. Band edges are those of the unstrained bulk crystals in HSE06, plus any spin–orbit shift from r²SCAN in VASP, lined up by the atoms' potentials in each slab's middle, and followed to the interface along any field there.", "check_against_measurements": {"summary": "The barriers were compared with published measurements on 249 pairs, whatever face was measured and with a pair's two barriers related by its measured gap, and were 0.45 eV off for electrons and 0.53 for holes (root mean square), with the largest misses on wide gaps. Their differences between two substrates under one metal beat predicting none, though for electrons only narrowly without the gaps of over 5 eV, but those between two metals on one substrate didn't: they were 0.44 eV off against 0.38, though 70% of those measured at 0.2 eV or more had the right sign. The works were compared with those of 62 pairs, mostly from liquid drops on ceramics or glass and then raised by 28% (the median by which the solid metals' calculated surface energies exceed their liquids' measured surface tensions), and were 0.76 J/m² too high on average, most of all on nitrides, SiC and diamond, and their differences were worse than predicting none (1.04 against 0.54 J/m²). The dipole is unchecked. Where two metals' barriers were calculated to differ by 0.65 eV or more, the measured difference was typically a third of that, so a ranking of metals is the calculation's, and may not hold in real contacts. The 25 electron barriers that were calculated at 0.6 eV or less, with 1.5 eV or more for holes, were 0.5 eV too low on average. About a fifth of the library was added after this comparison: most of its magnets, ordered alloys and semimetals, every crystal of over 24 atoms, and those with Pr, Nd or a noble gas. Eleven electron barriers with those metals, seven of them Cr's, were then 0.77 eV off, or 0.43 without Cr on BN, which was 2.2 eV too low. Three more were stopped unfinished.", "properties": {"electron barrier": {"bar": "missed, with an error in a change of substrate of 0.63 eV, against a bar of 0.40 and 1.31 for predicting no change", "least_change_taken_as_resolved": "0.65 eV"}, "hole barrier": {"bar": "missed, with an error in a change of substrate of 0.80 eV, against a bar of 0.40 and 1.71 for predicting no change", "least_change_taken_as_resolved": "0.8 eV"}}, "failed": {"a barrier's change between two metals on one substrate": "an error of 0.44 eV, against a bar of 0.40 and 0.38 for predicting no change", "work of separation": "an error in a change of 1.04 J/m², against a bar of 0.45 and 0.54 for predicting no change"}}, "known_limit": "Against measurements of liquid metals on crystals with a gap, this method's works of separation did worse than predicting no change. They are those of ideal, clean faces, and can be many times the measured ones, above all on diamond, SiC and nitrides. Our DFT code often warns that a k-mesh, which is shifted off Γ, lacks the crystal's symmetry. For 107 bulk crystals with that warning, the HSE06 gaps were within 0.1 eV of VASP's. Its effect on the slabs is untested.", "warnings": ["Nothing tests how far the two crystals would react in time, or whether this interface could be grown. Other faces, endings or oxygen contents can give very different values."], "caution": "Some of these results are doubtful; see the notes after them.", "substrate": {"formula": "ScPdSb", "space_group": "F-43m", "lattice_lengths_A": [6.328, 6.328, 6.328], "face": "(110)", "cells_in_the_ending": 1, "outer_planes_before_relaxing": "ScPdSb, ScPdSb at 2.2 Å", "on_the_relaxed_bare_face": "each element's outermost atom lies at a depth of 0.0 Å for Sb, 0.3 Å for Sc and 0.3 Å for Pd", "hse06_gap_eV": 0.4, "r2scan_rvv10_gap_without_spin_orbit_coupling_eV": 0.33, "spin_orbit_coupling_included": true, "bare_ionisation_energy_eV": 3.99, "bare_electron_affinity_eV": 3.59}, "film": {"formula": "Ag2F", "space_group": "P-3m1", "lattice_lengths_A": [2.97, 2.97, 5.714], "face": "(01-11)", "cells_in_the_ending": 1, "outer_planes_before_relaxing": "Ag₂F, Ag₂F at 2.4 Å", "on_the_relaxed_bare_face": "each element's outermost atom lies at a depth of 0.0 Å for F and 0.1 Å for Ag", "note": "The lattice lengths are the unstrained crystal's, and the bare levels the strained film's.", "bare_work_function_eV": 4.72}, "fit": "3 cells of Ag₂F(01-11) on 2 of ScPdSb(110), with [1-101] along [1-1-2], in 56.6 Å² and 105 atoms; the film is strained by +1.0% and +0.4% in the plane and −0.8% along its normal", "values": {"electron_barrier_eV": 0.46, "hole_barrier_eV": -0.06, "work_of_separation_J_per_m2": 2.36, "shortest_distance_across_A": 1.96, "interface_dipole_eV": 0.67}, "standard_errors": {"electron_barrier_eV": 0.2, "hole_barrier_eV": 0.2, "interface_dipole_eV": 0.2}, "definitions": {"electron_barrier_eV": "The substrate's conduction edge less the Fermi level.", "hole_barrier_eV": "The Fermi level less the substrate's valence edge.", "work_of_separation_J_per_m2": "The energy to part the interface into two relaxed slabs, with the film still strained.", "shortest_distance_across_A": "The shortest distance between an atom of the substrate and one of the film.", "interface_dipole_eV": "How far joining raises the film's levels against the substrate's, from where a common vacuum level puts them.", "standard_errors": "Rough allowances for tied endings, a field in a slab, charge in r²SCAN's bands or a semimetal's gap on the k-mesh. They aren't statistical, and leave out the method's own error."}, "search": ["the learned potential PET-MAD, with D3's dispersion, relaxed 32 placings, and has a work of separation of 2.55 J/m² for this one", "ScPdSb ends, before relaxing and in one cell of its face, in ScPdSb, ScPdSb at 2.2 Å", "Ag₂F ends, before relaxing and in one cell of its face, in Ag₂F, Ag₂F at 2.4 Å"], "other_endings": [], "bonding": "shortest distance across 1.96 Å (F–Sc, the film's atom first); contacts within 1.17 times their covalent radii and 0.7 Å of both atoms' shortest: F–Sc 7.1 per nm² at 1.96–2.20 Å, Ag–Sb 10.6 per nm² at 2.77–3.21 Å, Ag–Pd 7.1 per nm² at 2.80–3.06 Å", "structure": {"cell_A": [[4.475, 6.328, 0.0], [-4.475, 6.328, 0.0], [0.0, 0.0, 46.08]], "symbols": "Sc Pd Sb Sc Pd Sb Sc Pd Sb Sc Pd Sb Sc Pd Sb Sc Pd Sb Sc Pd Sb Sc Pd Sb Sc Pd Sb Sc Pd Sb Sc Pd Sb Sc Pd Sb Sc Pd Sb Sc Pd Sb Sc Pd Sb Sc Pd Sb Sc Pd Sb Sc Pd Sb Sc Pd Sb Sc Pd Sb Ag F Ag Ag F Ag Ag F Ag Ag F Ag Ag F Ag Ag F Ag Ag F Ag Ag F Ag Ag F Ag Ag F Ag Ag F Ag Ag F Ag Ag F Ag Ag F Ag Ag F Ag", "substrate_atoms": 60, "positions_from_the_learned_potential_A": [[-2.23, 9.43, 7.21], [0.01, 1.5, 7.19], [-2.23, 6.23, 6.92], [0.0, 12.65, 9.28], [2.24, 4.74, 9.35], [0.0, 3.17, 9.31], [2.24, 3.16, 11.55], [0.0, 1.58, 11.55], [-2.24, 6.33, 11.55], [-4.47, 6.33, 13.79], [2.24, 4.75, 13.79], [-0.0, 3.16, 13.79], [2.24, 3.16, 16.02], [-0.0, 1.58, 16.02], [-2.24, 6.33, 16.02], [-0.0, 0.0, 18.26], [2.24, 4.75, 18.26], [0.0, 3.16, 18.26], [-2.24, 9.49, 20.5], [0.0, 1.58, 20.5], [-2.24, 6.33, 20.5], [-4.47, 6.33, 22.73], [2.23, 4.76, 22.73], [0.01, 3.16, 22.73], [2.24, 3.19, 24.93], [0.05, 1.58, 24.98], [-2.24, 6.26, 24.9], [-4.16, 6.42, 27.27], [2.24, 4.78, 26.94], [0.12, 3.21, 27.23], [2.24, 9.43, 7.21], [0.01, 7.83, 7.19], [2.25, 6.23, 6.92], [0.0, 6.32, 9.28], [-2.24, 4.74, 9.35], [0.0, 9.5, 9.31], [-2.24, 3.16, 11.55], [-0.0, 7.91, 11.55], [2.24, 6.33, 11.55], [0.0, 6.33, 13.79], [-2.24, 4.75, 13.79], [-0.0, 9.49, 13.79], [-2.24, 3.16, 16.02], [0.0, 7.91, 16.02], [2.24, 6.33, 16.02], [-0.0, 6.33, 18.26], [-2.24, 4.75, 18.26], [0.0, 9.49, 18.26], [-2.24, 3.16, 20.5], [0.0, 7.91, 20.5], [2.24, 6.33, 20.5], [-0.0, 6.32, 22.72], [-2.24, 4.71, 22.71], [-0.01, 9.49, 22.73], [2.23, 9.43, 24.95], [-0.05, 7.91, 24.97], [2.23, 6.42, 24.94], [-0.3, 6.4, 27.25], [-2.25, 4.38, 27.22], [-0.13, 9.52, 27.22], [3.64, 6.21, 39.04], [2.16, 4.25, 39.16], [-0.84, 8.64, 38.94], [2.15, 5.18, 36.75], [-0.83, 9.59, 36.64], [-2.33, 7.6, 36.61], [-0.83, 10.43, 34.41], [-2.32, 8.46, 34.35], [-0.83, 6.49, 34.28], [2.15, 3.11, 32.12], [-0.83, 7.39, 31.71], [3.63, 5.5, 31.98], [-0.83, 8.58, 29.76], [0.68, 6.54, 28.93], [2.14, 4.55, 29.73], [-2.32, 6.21, 39.04], [0.66, 10.58, 39.16], [2.15, 8.64, 38.94], [0.66, 11.51, 36.75], [2.16, 9.59, 36.64], [0.65, 7.6, 36.61], [-2.32, 4.1, 34.41], [0.66, 8.46, 34.35], [2.15, 6.49, 34.28], [0.69, 9.39, 32.11], [2.18, 7.42, 31.48], [-2.32, 5.49, 32.02], [2.16, 8.57, 29.37], [3.6, 6.54, 28.81], [0.74, 10.89, 29.78], [0.66, 6.21, 39.04], [-0.83, 4.25, 39.16], [0.66, 2.31, 38.94], [-0.83, 5.18, 36.75], [0.66, 3.26, 36.64], [-0.84, 1.27, 36.61], [0.66, 4.1, 34.41], [-0.83, 2.13, 34.35], [-3.81, 6.49, 34.28], [-0.86, 3.07, 32.13], [0.68, 1.05, 31.7], [0.68, 5.51, 31.99], [0.64, 2.23, 29.76], [-2.25, 6.92, 28.1], [-0.9, 4.56, 29.8]], "relaxed_positions_A": [[-2.23, 9.43, 7.21], [0.01, 1.5, 7.19], [-2.23, 6.23, 6.92], [0.0, 12.65, 9.28], [2.24, 4.74, 9.35], [0.0, 3.17, 9.31], [2.24, 3.16, 11.55], [0.0, 1.58, 11.55], [-2.24, 6.33, 11.55], [-4.47, 6.33, 13.79], [2.24, 4.75, 13.79], [0.0, 3.16, 13.79], [2.24, 3.16, 16.02], [0.0, 1.58, 16.02], [-2.24, 6.33, 16.02], [0.0, 0.0, 18.26], [2.24, 4.75, 18.26], [0.0, 3.16, 18.26], [-2.24, 9.49, 20.5], [0.0, 1.58, 20.5], [-2.24, 6.33, 20.5], [-4.48, 6.34, 22.73], [2.23, 4.77, 22.74], [0.01, 3.16, 22.73], [2.23, 3.19, 24.96], [0.03, 1.57, 24.95], [-2.24, 6.26, 24.93], [-4.23, 6.43, 27.29], [2.23, 4.77, 26.99], [0.09, 3.18, 27.25], [2.24, 9.43, 7.21], [0.01, 7.83, 7.19], [2.25, 6.23, 6.92], [0.0, 6.32, 9.28], [-2.24, 4.74, 9.35], [0.0, 9.5, 9.31], [-2.24, 3.16, 11.55], [0.0, 7.91, 11.55], [2.24, 6.33, 11.55], [0.0, 6.33, 13.79], [-2.24, 4.75, 13.79], [0.0, 9.49, 13.79], [-2.24, 3.16, 16.02], [0.0, 7.91, 16.02], [2.24, 6.33, 16.02], [0.0, 6.33, 18.26], [-2.24, 4.75, 18.26], [0.0, 9.49, 18.26], [-2.24, 3.16, 20.5], [0.0, 7.91, 20.5], [2.24, 6.33, 20.5], [-0.0, 6.33, 22.73], [-2.24, 4.73, 22.71], [-0.01, 9.49, 22.73], [2.23, 9.44, 24.94], [-0.05, 7.9, 24.94], [2.23, 6.39, 24.98], [-0.27, 6.42, 27.29], [-2.25, 4.46, 27.12], [-0.11, 9.5, 27.24], [3.65, 6.23, 39.06], [2.17, 4.27, 39.18], [-0.82, 8.66, 38.96], [2.16, 5.2, 36.77], [-0.82, 9.61, 36.66], [-2.32, 7.62, 36.63], [-0.82, 10.45, 34.43], [-2.31, 8.48, 34.37], [-0.82, 6.51, 34.3], [2.17, 3.13, 32.14], [-0.82, 7.42, 31.8], [3.63, 5.53, 32.02], [-0.82, 8.54, 29.77], [0.65, 6.43, 29.03], [2.17, 4.55, 29.78], [-2.31, 6.23, 39.06], [0.67, 10.6, 39.18], [2.16, 8.66, 38.96], [0.67, 11.53, 36.77], [2.17, 9.61, 36.66], [0.67, 7.62, 36.63], [-2.31, 4.13, 34.43], [0.67, 8.48, 34.37], [2.16, 6.51, 34.3], [0.69, 9.41, 32.13], [2.17, 7.52, 31.44], [-2.31, 5.48, 32.02], [2.17, 8.56, 29.17], [3.7, 6.45, 28.98], [0.75, 10.86, 29.8], [0.67, 6.23, 39.06], [-0.82, 4.27, 39.18], [0.67, 2.33, 38.96], [-0.82, 5.2, 36.77], [0.68, 3.28, 36.66], [-0.83, 1.3, 36.63], [0.67, 4.13, 34.43], [-0.82, 2.16, 34.37], [-3.8, 6.51, 34.3], [-0.84, 3.09, 32.14], [0.67, 1.1, 31.8], [0.7, 5.53, 32.02], [0.68, 2.21, 29.78], [-2.25, 6.82, 28.13], [-0.9, 4.53, 29.8]], "largest_force_eV_per_A": 0.017}, "notes_on_the_results": {"warnings": ["The Fermi level has reached r²SCAN's own valence band, whose carriers hold it back, so the barriers are less sure. The edges are read just behind the relaxed atoms.", "A negative barrier's size isn't reliable, since the edges were corrected after the charge had settled, and the k-mesh misses the band's extremum. It means that there is little or no barrier, and that the other is about the gap.", "The joined cell has rearranged, moving an atom of F in Ag₂F by 1.7 Å, and another search could end elsewhere."]}, "run_times": ["structure search with the learned potential PET-MAD and D3 (105 atoms): 126 s on 16 vCPUs (AMD EPYC).", "r²SCAN+rVV10 potentials and edges of a bulk crystal in our DFT code (3 atoms): 10 s on 16 vCPUs (Intel Xeon).", "HSE06 band edges of a bulk crystal in our DFT code (3 atoms): 9 s on 16 vCPUs (AMD EPYC).", "r²SCAN+rVV10 relaxation of a slab in our DFT code, 3 runs (45 to 105 atoms): 37 to 248 s each on 16 vCPUs (AMD EPYC, Intel Xeon).", "r²SCAN+rVV10 single point of a slab in our DFT code, 3 runs (45 to 105 atoms): 37 to 371 s each on 16 vCPUs (AMD EPYC, Intel Xeon)."]}